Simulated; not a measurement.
{"material": "Cmcm ZrSi₂(001) on Pnma Tl₂BeF₄(001)", "family": "metals on semiconductors and insulators", "design": {"substrate": "Tl2BeF4", "film": "ZrSi2", "fit": 1}, "method": "One abrupt interface between two stoichiometric slabs in vacuum, at 0 K, with the film strained to the substrate. Indices are on the axes of each space group's standard setting. Each crystal was relaxed beforehand in r²SCAN+rVV10 in VASP. The learned potential PET-MAD ranked its faces and endings, and with D3 chose the arrangement, and but for magnetic metals and some other magnets set the film's thinning and inner displacements and each slab's far face, which DFT holds as they are. r²SCAN+rVV10 in our DFT code (PAW, 480 eV, dipole correction) relaxed up to 6 Å on each side of the interface, and the same atoms of each slab alone, for up to three pairs of endings. The values are those of the pair with the highest work of separation less the cost of its two cuts, which is the potential's less what the bare slabs gain in DFT. Band edges are those of the unstrained bulk crystals in HSE06, plus any spin–orbit shift from r²SCAN in VASP, lined up by the atoms' potentials in each slab's middle, and followed to the interface along any field there.", "check_against_measurements": {"summary": "The barriers were compared with published measurements on 249 pairs, whatever face was measured and with a pair's two barriers related by its measured gap, and were 0.45 eV off for electrons and 0.53 for holes (root mean square), with the largest misses on wide gaps. Their differences between two substrates under one metal beat predicting none, though for electrons only narrowly without the gaps of over 5 eV, but those between two metals on one substrate didn't: they were 0.44 eV off against 0.38, though 70% of those measured at 0.2 eV or more had the right sign. The works were compared with those of 62 pairs, mostly from liquid drops on ceramics or glass and then raised by 28% (the median by which the solid metals' calculated surface energies exceed their liquids' measured surface tensions), and were 0.76 J/m² too high on average, most of all on nitrides, SiC and diamond, and their differences were worse than predicting none (1.04 against 0.54 J/m²). The dipole is unchecked. Where two metals' barriers were calculated to differ by 0.65 eV or more, the measured difference was typically a third of that, so a ranking of metals is the calculation's, and may not hold in real contacts. The 25 electron barriers that were calculated at 0.6 eV or less, with 1.5 eV or more for holes, were 0.5 eV too low on average. About a fifth of the library was added after this comparison: most of its magnets, ordered alloys and semimetals, every crystal of over 24 atoms, and those with Pr, Nd or a noble gas. Eleven electron barriers with those metals, seven of them Cr's, were then 0.77 eV off, or 0.43 without Cr on BN, which was 2.2 eV too low. Three more were stopped unfinished.", "properties": {"electron barrier": {"bar": "missed, with an error in a change of substrate of 0.63 eV, against a bar of 0.40 and 1.31 for predicting no change", "least_change_taken_as_resolved": "0.65 eV"}, "hole barrier": {"bar": "missed, with an error in a change of substrate of 0.80 eV, against a bar of 0.40 and 1.71 for predicting no change", "least_change_taken_as_resolved": "0.8 eV"}}, "failed": {"a barrier's change between two metals on one substrate": "an error of 0.44 eV, against a bar of 0.40 and 0.38 for predicting no change", "work of separation": "an error in a change of 1.04 J/m², against a bar of 0.45 and 0.54 for predicting no change"}}, "known_limit": "Against measurements of liquid metals on crystals with a gap, this method's works of separation did worse than predicting no change. They are those of ideal, clean faces, and can be many times the measured ones, above all on diamond, SiC and nitrides.", "warnings": ["Only those faces of Tl₂BeF₄ that have small cells were tried, so it may have one of lower energy.", "Nothing tests how far the two crystals would react in time, or whether this interface could be grown. Other faces, endings or oxygen contents can give very different values."], "caution": "Some of these results are doubtful; see the notes after them.", "substrate": {"formula": "Tl2BeF4", "space_group": "Pnma", "lattice_lengths_A": [7.598, 5.732, 10.187], "face": "(001)", "cells_in_the_ending": 1, "outer_planes_before_relaxing": "Tl, F₂ at 0.4 Å, TlBeF₂ at 1.1 Å, TlBeF₂ at 2.8 Å", "on_the_relaxed_bare_face": "each element's outermost atom lies at a depth of 0.0 Å for Tl, 0.9 Å for F and 1.6 Å for Be", "hse06_gap_eV": 5.07, "r2scan_rvv10_gap_without_spin_orbit_coupling_eV": 4.61, "spin_orbit_coupling_included": true, "bare_ionisation_energy_eV": 6.76, "bare_electron_affinity_eV": 1.7}, "film": {"formula": "ZrSi2", "space_group": "Cmcm", "lattice_lengths_A": [3.682, 14.811, 3.664], "face": "(001)", "cells_in_the_ending": 1, "outer_planes_before_relaxing": "ZrSi₂, ZrSi₂ at 1.8 Å", "on_the_relaxed_bare_face": "each element's outermost atom lies at a depth of 0.0 Å for Si and 0.2 Å for Zr", "note": "The lattice lengths are the unstrained crystal's, and the bare levels the strained film's.", "bare_work_function_eV": 4.47}, "fit": "3 cells of ZrSi₂(001) on 2 of Tl₂BeF₄(001), with [3-10] along [1-10], in 87.1 Å² and 175 atoms; the film is strained by +3.8% and +2.6% in the plane and −1.8% along its normal", "values": {"electron_barrier_eV": 1.91, "hole_barrier_eV": 3.16, "work_of_separation_J_per_m2": 0.89, "shortest_distance_across_A": 2.12, "interface_dipole_eV": 0.87}, "standard_errors": {}, "definitions": {"electron_barrier_eV": "The substrate's conduction edge less the Fermi level.", "hole_barrier_eV": "The Fermi level less the substrate's valence edge.", "work_of_separation_J_per_m2": "The energy to part the interface into two relaxed slabs, with the film still strained.", "shortest_distance_across_A": "The shortest distance between an atom of the substrate and one of the film.", "interface_dipole_eV": "How far joining raises the film's levels against the substrate's, from where a common vacuum level puts them."}, "search": ["the learned potential PET-MAD, with D3's dispersion, relaxed 32 placings, and has a work of separation of 0.95 J/m² for this one", "Tl₂BeF₄ ends, before relaxing and in one cell of its face, in Tl, F₂ at 0.4 Å, TlBeF₂ at 1.1 Å, TlBeF₂ at 2.8 Å", "ZrSi₂ ends, before relaxing and in one cell of its face, in ZrSi₂, ZrSi₂ at 1.8 Å"], "other_endings": [], "bonding": "shortest distance across 2.12 Å (Zr–F, the film's atom first); contacts within 1.17 times their covalent radii and 0.7 Å of both atoms' shortest: Zr–F 3.4 per nm² at 2.12–2.18 Å, Si–Tl 2.3 per nm² at 2.94 Å", "structure": {"cell_A": [[5.732, 7.598, 0.0], [-5.732, 7.598, 0.0], [0.0, 0.0, 46.08]], "symbols": "Tl F F Tl F Be F F Be F Tl F F Tl Tl F F Tl F Be F F Be F Tl F F Tl Tl F F Tl F Be F F Be F Tl F F Tl Tl F F Tl F Be F F Be F Tl F F Tl Tl F F Tl F Be F F Be F Tl F F Tl Tl F F Tl F Be F F Be F Tl F F Tl Tl F F Tl F Be F F Be F Tl F F Tl Tl F F Tl F Be F F Be F Tl F F Tl Zr Si Si Zr Si Si Zr Si Si Zr Si Si Zr Si Si Zr Si Si Zr Si Si Zr Si Si Zr Si Si Zr Si Si Zr Si Si Zr Si Si Zr Si Si Zr Si Si Zr Si Si Zr Si Si Zr Si Si Zr Si Si Zr Si Si Zr Si Si Zr Si Si", "substrate_atoms": 112, "positions_from_the_learned_potential_A": [[1.44, 7.38, 6.78], [-0.14, 13.02, 7.43], [3.01, 5.4, 7.42], [-1.43, 10.36, 7.87], [4.29, 7.51, 8.0], [4.3, 5.96, 8.06], [1.43, 2.25, 8.01], [-1.43, 13.01, 9.54], [-4.3, 9.39, 9.48], [-4.31, 7.84, 9.54], [1.43, 5.03, 9.75], [0.16, 2.38, 10.18], [-3.03, 9.97, 10.18], [-1.44, 7.77, 10.76], [-1.43, 11.5, 12.02], [0.16, 6.2, 12.46], [2.7, 6.2, 12.46], [-4.3, 8.85, 13.04], [1.43, 4.07, 13.05], [1.43, 5.61, 13.13], [-1.43, 9.08, 13.31], [1.43, 6.11, 14.62], [-1.43, 9.58, 14.79], [-1.43, 11.13, 14.88], [4.3, 6.34, 14.89], [-0.16, 9.0, 15.47], [-2.7, 9.0, 15.47], [1.43, 3.7, 15.91], [1.43, 7.5, 17.11], [-0.16, 12.8, 17.55], [3.03, 5.2, 17.55], [-1.43, 10.14, 18.13], [4.3, 7.33, 18.14], [4.3, 5.78, 18.23], [1.43, 2.32, 18.4], [-1.43, 12.88, 19.71], [-4.3, 9.41, 19.89], [-4.3, 7.87, 19.98], [1.43, 5.05, 19.98], [0.16, 2.4, 20.56], [-3.03, 10.0, 20.56], [-1.44, 7.71, 20.93], [-1.43, 11.45, 22.21], [0.14, 6.3, 22.63], [2.66, 6.02, 22.42], [-4.32, 8.98, 23.31], [1.19, 4.09, 23.13], [1.41, 5.62, 23.23], [-1.39, 8.77, 23.78], [1.56, 6.13, 24.68], [-1.41, 9.77, 24.98], [-0.16, 10.62, 24.97], [-1.43, 13.28, 25.21], [-1.4, 8.8, 26.26], [-2.69, 10.58, 24.96], [0.83, 4.14, 26.36], [-4.29, 7.38, 6.78], [-0.14, 5.42, 7.43], [-2.73, 5.4, 7.42], [-1.43, 2.76, 7.87], [-1.44, 7.51, 8.0], [-1.44, 5.96, 8.06], [1.43, 9.85, 8.01], [-1.43, 5.41, 9.54], [1.43, 9.39, 9.48], [1.43, 7.84, 9.54], [1.43, 12.63, 9.75], [0.16, 9.98, 10.18], [2.7, 9.97, 10.18], [4.3, 7.77, 10.76], [-1.43, 3.9, 12.02], [0.16, 13.79, 12.46], [-3.03, 6.2, 12.46], [1.43, 8.85, 13.04], [1.43, 11.67, 13.05], [1.43, 13.21, 13.13], [4.3, 9.08, 13.31], [-4.3, 6.11, 14.62], [-1.43, 1.98, 14.79], [-1.43, 3.53, 14.88], [-1.43, 6.34, 14.89], [-0.16, 1.4, 15.47], [3.03, 9.0, 15.47], [1.43, 11.3, 15.91], [-4.3, 7.5, 17.11], [-0.16, 5.2, 17.55], [-2.7, 5.2, 17.55], [-1.43, 2.54, 18.13], [-1.43, 7.33, 18.14], [-1.43, 5.78, 18.23], [1.43, 9.91, 18.4], [-1.43, 5.28, 19.71], [1.43, 9.41, 19.89], [1.43, 7.87, 19.98], [1.43, 12.65, 19.98], [0.16, 10.0, 20.56], [2.7, 10.0, 20.56], [4.3, 7.66, 21.04], [-1.43, 3.86, 22.23], [0.21, 13.62, 22.4], [-3.0, 6.32, 22.68], [1.49, 8.98, 23.31], [1.68, 11.69, 23.1], [1.45, 13.21, 23.23], [4.32, 8.19, 24.13], [-4.47, 6.07, 24.69], [4.32, 9.07, 25.35], [-1.41, 2.94, 24.98], [-1.41, 6.36, 24.87], [-0.09, 1.12, 26.22], [3.01, 8.72, 26.22], [2.08, 11.74, 26.35], [-1.4, 8.49, 39.01], [4.33, 6.46, 39.3], [0.51, 10.58, 38.94], [0.51, 12.93, 37.42], [0.51, 7.66, 37.29], [-1.4, 10.73, 37.36], [-1.4, 8.53, 35.51], [4.33, 6.08, 35.54], [0.51, 10.72, 35.5], [0.51, 12.89, 33.73], [0.51, 7.69, 33.73], [-1.41, 10.72, 33.73], [-1.4, 8.53, 31.95], [4.33, 6.1, 31.92], [0.51, 10.7, 31.96], [0.52, 12.94, 30.06], [0.53, 7.73, 30.15], [-1.4, 10.71, 30.11], [-1.4, 8.51, 28.35], [4.33, 6.33, 28.25], [0.52, 10.6, 28.54], [2.42, 8.49, 39.01], [-3.31, 6.46, 39.3], [-1.4, 2.98, 38.94], [-1.4, 5.33, 37.42], [4.33, 7.66, 37.29], [2.42, 10.73, 37.36], [2.42, 8.53, 35.51], [-3.31, 6.08, 35.54], [-1.4, 3.12, 35.5], [-1.4, 5.29, 33.73], [4.33, 7.69, 33.73], [2.42, 10.72, 33.73], [2.43, 8.53, 31.96], [-3.31, 6.11, 31.92], [-1.4, 3.11, 31.96], [-1.4, 5.37, 30.05], [4.33, 7.7, 30.15], [2.42, 10.7, 30.11], [2.48, 8.5, 28.33], [-3.32, 6.48, 28.19], [-1.4, 3.07, 28.54], [0.51, 0.89, 39.01], [0.51, 6.46, 39.3], [-3.31, 10.58, 38.94], [2.42, 5.33, 37.42], [-3.31, 7.66, 37.29], [0.51, 3.13, 37.36], [0.51, 0.94, 35.51], [0.51, 6.08, 35.54], [-3.31, 10.72, 35.5], [2.42, 5.29, 33.73], [-3.31, 7.69, 33.73], [0.51, 3.12, 33.73], [0.5, 0.93, 31.96], [0.51, 6.11, 31.92], [-3.31, 10.7, 31.96], [2.41, 5.34, 30.06], [-3.33, 7.73, 30.15], [0.51, 3.1, 30.11], [0.45, 0.9, 28.32], [0.53, 6.48, 28.19], [-3.32, 10.6, 28.54]], "relaxed_positions_A": [[1.44, 7.38, 6.78], [-0.14, 13.02, 7.43], [3.01, 5.4, 7.42], [-1.43, 10.36, 7.87], [4.29, 7.51, 8.0], [4.3, 5.96, 8.06], [1.43, 2.25, 8.01], [-1.43, 13.01, 9.54], [-4.3, 9.39, 9.48], [-4.31, 7.84, 9.54], [1.43, 5.03, 9.75], [0.16, 2.38, 10.18], [-3.03, 9.97, 10.18], [-1.44, 7.77, 10.76], [-1.43, 11.5, 12.02], [0.16, 6.2, 12.46], [2.7, 6.2, 12.46], [-4.3, 8.85, 13.04], [1.43, 4.07, 13.05], [1.43, 5.61, 13.13], [-1.43, 9.08, 13.31], [1.43, 6.11, 14.62], [-1.43, 9.58, 14.79], [-1.43, 11.13, 14.88], [4.3, 6.34, 14.89], [-0.16, 9.0, 15.47], [-2.7, 9.0, 15.47], [1.43, 3.7, 15.91], [1.43, 7.5, 17.11], [-0.16, 12.8, 17.55], [3.03, 5.2, 17.55], [-1.43, 10.14, 18.13], [4.3, 7.33, 18.14], [4.3, 5.78, 18.23], [1.43, 2.32, 18.4], [-1.43, 12.88, 19.71], [-4.3, 9.41, 19.89], [-4.3, 7.87, 19.98], [1.43, 5.05, 19.98], [0.16, 2.4, 20.56], [-3.03, 10.0, 20.56], [-1.43, 7.71, 20.94], [-1.43, 11.43, 22.21], [0.14, 6.3, 22.6], [2.66, 5.99, 22.35], [-4.32, 9.0, 23.33], [1.2, 4.1, 23.17], [1.42, 5.63, 23.2], [-1.4, 8.72, 23.75], [1.61, 6.2, 24.63], [-1.41, 9.7, 24.98], [-0.15, 10.55, 24.96], [-1.44, 13.33, 25.16], [-1.4, 8.72, 26.23], [-2.7, 10.51, 24.96], [0.89, 4.13, 26.26], [-4.29, 7.38, 6.78], [-0.14, 5.42, 7.43], [-2.73, 5.4, 7.42], [-1.43, 2.76, 7.87], [-1.44, 7.51, 8.0], [-1.44, 5.96, 8.06], [1.43, 9.85, 8.01], [-1.43, 5.41, 9.54], [1.43, 9.39, 9.48], [1.43, 7.84, 9.54], [1.43, 12.63, 9.75], [0.16, 9.98, 10.18], [2.7, 9.97, 10.18], [4.3, 7.77, 10.76], [-1.43, 3.9, 12.02], [0.16, 13.79, 12.46], [-3.03, 6.2, 12.46], [1.43, 8.85, 13.04], [1.43, 11.67, 13.05], [1.43, 13.21, 13.13], [4.3, 9.08, 13.31], [-4.3, 6.11, 14.62], [-1.43, 1.98, 14.79], [-1.43, 3.53, 14.88], [-1.43, 6.34, 14.89], [-0.16, 1.4, 15.47], [3.03, 9.0, 15.47], [1.43, 11.3, 15.91], [-4.3, 7.5, 17.11], [-0.16, 5.2, 17.55], [-2.7, 5.2, 17.55], [-1.43, 2.54, 18.13], [-1.43, 7.33, 18.14], [-1.43, 5.78, 18.23], [1.43, 9.91, 18.4], [-1.43, 5.28, 19.71], [1.43, 9.41, 19.89], [1.43, 7.87, 19.98], [1.43, 12.65, 19.98], [0.16, 10.0, 20.56], [2.7, 10.0, 20.56], [4.3, 7.67, 21.05], [-1.43, 3.86, 22.22], [0.21, 13.59, 22.34], [-3.01, 6.32, 22.65], [1.47, 9.0, 23.33], [1.67, 11.7, 23.14], [1.44, 13.23, 23.21], [4.32, 8.18, 24.11], [-4.51, 6.16, 24.64], [4.32, 9.06, 25.34], [-1.41, 2.93, 24.97], [-1.41, 6.33, 24.85], [-0.08, 1.11, 26.2], [3.0, 8.71, 26.2], [2.01, 11.73, 26.25], [-1.4, 8.51, 39.03], [4.34, 6.48, 39.31], [0.51, 10.6, 38.96], [0.51, 12.95, 37.44], [0.51, 7.68, 37.31], [-1.4, 10.75, 37.37], [-1.4, 8.56, 35.52], [4.33, 6.1, 35.55], [0.51, 10.74, 35.51], [0.51, 12.91, 33.74], [0.51, 7.72, 33.74], [-1.4, 10.74, 33.74], [-1.4, 8.54, 31.97], [4.33, 6.15, 31.92], [0.51, 10.72, 31.96], [0.52, 12.95, 30.05], [0.52, 7.76, 30.15], [-1.4, 10.71, 30.11], [-1.4, 8.5, 28.34], [4.33, 6.35, 28.24], [0.5, 10.58, 28.5], [2.42, 8.51, 39.03], [-3.31, 6.48, 39.31], [-1.4, 3.0, 38.96], [-1.4, 5.35, 37.44], [4.33, 7.68, 37.31], [2.42, 10.75, 37.37], [2.42, 8.56, 35.52], [-3.31, 6.1, 35.55], [-1.4, 3.14, 35.51], [-1.4, 5.31, 33.74], [4.33, 7.72, 33.74], [2.42, 10.74, 33.74], [2.42, 8.54, 31.97], [-3.31, 6.15, 31.92], [-1.4, 3.13, 31.96], [-1.4, 5.38, 30.04], [4.33, 7.73, 30.14], [2.41, 10.7, 30.1], [2.46, 8.49, 28.29], [-3.33, 6.46, 28.2], [-1.4, 3.05, 28.53], [0.51, 0.91, 39.03], [0.51, 6.48, 39.31], [-3.31, 10.6, 38.96], [2.42, 5.35, 37.44], [-3.31, 7.68, 37.31], [0.51, 3.15, 37.37], [0.51, 0.96, 35.52], [0.51, 6.1, 35.55], [-3.31, 10.74, 35.51], [2.42, 5.31, 33.74], [-3.31, 7.72, 33.74], [0.51, 3.14, 33.74], [0.5, 0.94, 31.97], [0.51, 6.15, 31.92], [-3.32, 10.72, 31.96], [2.41, 5.35, 30.05], [-3.32, 7.76, 30.15], [0.52, 3.11, 30.1], [0.46, 0.89, 28.29], [0.53, 6.46, 28.2], [-3.31, 10.58, 28.5]], "largest_force_eV_per_A": 0.024}, "notes_on_the_results": {"warnings": ["The joined cell has rearranged, moving an atom of F in Tl₂BeF₄ by 1.7 Å, and another search could end elsewhere."]}, "run_times": ["structure search with the learned potential PET-MAD and D3 (175 atoms): 515 s on 16 vCPUs (AMD EPYC).", "r²SCAN+rVV10 potentials and edges of a bulk crystal in our DFT code (28 atoms): 10 s on 16 vCPUs (AMD EPYC).", "HSE06 band edges of a bulk crystal in our DFT code (28 atoms): 10 s on 60 vCPUs (AMD EPYC).", "r²SCAN+rVV10 relaxation of a slab in our DFT code, 3 runs (63 to 175 atoms): 108 to 486 s each on 16 vCPUs (Intel Xeon).", "r²SCAN+rVV10 single point of a slab in our DFT code, 3 runs (63 to 175 atoms): 47 to 311 s each on 16 vCPUs (Intel Xeon)."]}